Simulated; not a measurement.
{"title": "Diffusion of I through Ru, as an interstitial", "series": ["I in elemental metals, between the sites", "Light impurities in Ru, between the sites"], "method": "Plane-wave PAW DFT in VASP 6.6.1, in a neutral periodic cell of the ideal crystal, of fixed size, with no spin–orbit coupling. The supercells have no spin, though PBEsol tested the guest's main structures for a moment. The learned potentials PET-OMat-S 1.0 and PET-MAD-S 1.6 proposed structures and shaped the optimiser's steps, and give none of the values. r²SCAN relaxed them with quicker settings: a coarse 3×3×2 k-mesh, a smearing of 0.2 eV, a cutoff of 400 eV, and softer PAW datasets, some with fewer semicore shells. Those also gave the guest's force constants, by central differences with the host held still. Its final energies are single points at 500 eV, with the recommended or harder datasets, on a 6×6×5 mesh in the coarse mesh's density (Harris's energy), extrapolated from a smearing of 0.1 eV to none. For those each structure was given any symmetry that it had within 0.1 Å, and stretched to those datasets' lattice, which was relaxed at 800 eV. r²SCAN+rVV10, PBEsol and RPBE gave single points at those structures on the coarse mesh, stretched to each one's own lattice (for r²SCAN+rVV10 only to first order, by the pressure), and take r²SCAN's correction for the mesh and its force constants. Each relaxed its own gases and elements.", "search": "Between them the potentials found 18 forms and tried 161 paths. r²SCAN's runs on those that could matter numbered 59 for single points, 3 for relaxations and 12 for searches for saddles. Each new saddle that converged was followed down to its ends. Twenty random cases were searched again, harder and from another seed but with the same potentials. They gave no path that was over 0.02 eV (1%) lower. The guest may push out a host atom that stays near, but the crystal has no other defect. In a real film, grain boundaries are often much faster than the lattice.", "definitions": "A migration barrier is the highest saddle of the lowest path found on which the guest can travel without end in those directions, over its lowest form. Directions are on the conventional cell's three axes. The diffusivity is a lone interstitial's, from harmonic transition-state theory for each hop found, summed over the crystal's network of them. It counts only the guest's own vibrations, and leaves out the host's, tunnelling, recrossing, expansion, melting and changes of phase. The theory fails where a barrier is under a few kT, and an error of 0.1 eV is 0.75 decades at 400 °C. The activation energy and D₀ are those of the tangent to ln D against 1/kT. The permeability is the interstitials' steady flux times a film's thickness, with 1 bar of each named gas on one side and no guest on the other. It assumes a dilute solution, surfaces in equilibrium with the gases, and that no compound of the guest forms, so under a reactive gas it's only a coefficient, to be scaled down to the guest's real activity. A relaxation volume is the defect's swelling of the crystal at a fixed shape: the rise in the cell's pressure times its volume, over the bulk modulus for an even scaling of the perfect crystal. A free crystal's can differ much where the crystal is anisotropic or its atoms shift under pressure, and a small one even in sign. The strain energy is roughly what the even swelling would release, and hasn't been taken off.", "known_errors": "We found no sound measurement for this sort of guest and host, so these values are unchecked. In tests, a still finer mesh moved barriers by up to 0.04 eV (3%) in eight cases, harder datasets at 600 eV by up to 0.01 eV (1%) in six, and a self-consistent density by as much in five. The fine mesh's own correction can be 0.2 eV (about 10%), so the path that the coarse one chose may not be quite the lowest. The cell's size wasn't tested. Relaxation volumes come from the coarse mesh, and were up to 12% off for five interstitials, and probably about 20% for copper's vacancy, though one doubtful test gave 50%. A hop that seemed to lie well under the highest had only one single point, which can miss its top.", "doubts": ["Some of these results are doubtful; see the notes after them."], "host": {"name": "Ru", "structure": "hexagonal close-packed", "space_group": "P6_3/mmc (194)", "r²SCAN lattice constants, Å": [2.708, 2.708, 4.268], "r²SCAN bulk modulus, under a uniform stretch with no relaxation, GPa": 339, "supercell": "96 sites, about 11 Å or more from their images"}, "traps": "In r²SCAN, a vacancy binds this guest by 10.91 eV. With vacancies in equilibrium, r²SCAN has only about 10^-60 of the guests as interstitials at 400 °C. So a measured diffusivity would be that much lower, unless the guest moves faster with vacancies, which wasn't calculated. Such traps lower the effective diffusivity, but not the steady permeation by interstitials.", "values": {"migration barrier within the (0 0 1) plane, eV": {"static": {"r²SCAN": 0.69, "r²SCAN+rVV10": 0.7, "PBEsol": 0.72, "RPBE": 0.66}, "with zero-point energies": {"r²SCAN": 0.67, "r²SCAN+rVV10": 0.68, "PBEsol": 0.7, "RPBE": 0.64}}, "migration barrier in all three dimensions, eV": {"static": {"r²SCAN": 0.99, "r²SCAN+rVV10": 1.01, "PBEsol": 1.0, "RPBE": 0.91}, "with zero-point energies": {"r²SCAN": 0.97, "r²SCAN+rVV10": 0.98, "PBEsol": 0.98, "RPBE": 0.89}}, "agreement": "r²SCAN, r²SCAN+rVV10, PBEsol and RPBE put the lowest static barrier from 0.66 to 0.72 eV, a spread of 9% of r²SCAN's value.", "diffusivity in the fastest direction": {"direction, in r²SCAN at 400 °C": "within the (0 0 1) plane", "log₁₀ D, with D in m²/s": {"100 °C": {"r²SCAN": -16.7, "r²SCAN+rVV10": -16.9, "PBEsol": -17.1, "RPBE": -16.3}, "400 °C": {"r²SCAN": -12.6, "r²SCAN+rVV10": -12.7, "PBEsol": -12.8, "RPBE": -12.3}, "800 °C": {"r²SCAN": -10.7, "r²SCAN+rVV10": -10.7, "PBEsol": -10.8, "RPBE": -10.5}}, "activation energy at 400 °C, eV": {"r²SCAN": 0.68, "r²SCAN+rVV10": 0.7, "PBEsol": 0.72, "RPBE": 0.65}, "log₁₀ D₀ at 400 °C, with D₀ in m²/s": {"r²SCAN": -7.5, "r²SCAN+rVV10": -7.5, "PBEsol": -7.4, "RPBE": -7.4}}, "diffusivity in the slowest direction": {"direction, in r²SCAN at 400 °C": "along [0 0 1]", "log₁₀ D, with D in m²/s": {"100 °C": {"r²SCAN": -19.6, "r²SCAN+rVV10": -19.8, "PBEsol": -19.7, "RPBE": -18.5}, "400 °C": {"r²SCAN": -13.8, "r²SCAN+rVV10": -13.9, "PBEsol": -13.8, "RPBE": -13.2}, "800 °C": {"r²SCAN": -11.2, "r²SCAN+rVV10": -11.2, "PBEsol": -11.2, "RPBE": -10.9}}, "activation energy at 400 °C, eV": {"r²SCAN": 0.95, "r²SCAN+rVV10": 0.96, "PBEsol": 0.96, "RPBE": 0.86}, "log₁₀ D₀ at 400 °C, with D₀ in m²/s": {"r²SCAN": -6.7, "r²SCAN+rVV10": -6.7, "PBEsol": -6.6, "RPBE": -6.8}}, "log₁₀ of the permeability in the fastest direction, in atoms m⁻¹ s⁻¹": {"under I₂": {"100 °C": {"r²SCAN": -152.8, "r²SCAN+rVV10": -153.0, "PBEsol": -151.4, "RPBE": -146.5}, "400 °C": {"r²SCAN": -77.0, "r²SCAN+rVV10": -77.0, "PBEsol": -76.2, "RPBE": -73.5}, "800 °C": {"r²SCAN": -41.7, "r²SCAN+rVV10": -41.8, "PBEsol": -41.2, "RPBE": -39.5}}, "under HI and H₂": {"100 °C": {"r²SCAN": -154.5, "r²SCAN+rVV10": -154.5, "PBEsol": -153.2, "RPBE": -147.7}, "400 °C": {"r²SCAN": -78.1, "r²SCAN+rVV10": -78.1, "PBEsol": -77.4, "RPBE": -74.4}, "800 °C": {"r²SCAN": -42.6, "r²SCAN+rVV10": -42.6, "PBEsol": -42.1, "RPBE": -40.2}}}}, "the lowest form, in r²SCAN": {"form": "The guest is on a site of Ru, 0.6 Å from its centre. Site with no atom of its own within 0.7 Å: Ru (3.2 Å from the guest). An atom of Ru (2.3 Å from the guest) lies off the sites, or shares one. An atom of Ru (4.2 Å from the guest) lies off the sites, or shares one.", "guest's nearest atoms' distances, Å": {"Ru": [2.33, 2.38, 2.46, 2.51, 2.61, 2.64, 2.72, 2.98, 3.0, 3.02]}, "guest's Bader charge, e": 0.22, "guest's Bader volume, Å³": 15.6, "quanta of the guest's vibrations, meV": [18, 22, 36], "relaxation volume, Å³": 33.8, "strain energy of the fixed cell, eV": 0.94, "atoms around the guest (x y z from it, Å)": "Ru -1.41 0.12 1.86; Ru 1.17 0.94 -1.85; Ru -0.36 -1.66 -1.78; Ru 2.46 0.04 0.50; Ru -1.76 0.86 -1.73; Ru 1.04 -2.38 0.48; Ru 1.03 2.47 0.49; Ru -1.75 -2.36 0.50; Ru 1.04 0.86 2.68; Ru -1.72 2.44 0.46; Ru -0.28 -1.72 2.76; Ru -3.25 -0.01 0.35; Ru 2.37 -1.52 -1.67"}, "the highest saddle for travel within the (0 0 1) plane, in r²SCAN": {"on a hop in which": "the guest moves 1.23 Å, an atom of Ru moves 1.18 Å and an atom of Ru moves 1.18 Å", "form": "The guest lies 1.32 Å from the nearest site, which is one of Ru. Sites with no atom of their own within 0.7 Å: Ru (1.3 Å from the guest), Ru (1.3 Å from the guest). An atom of Ru (2.3 Å from the guest) lies off the sites, or shares one. An atom of Ru (2.3 Å from the guest) lies off the sites, or shares one.", "guest's nearest atoms' distances, Å": {"Ru": [2.27, 2.27, 2.49, 2.49, 2.49, 2.49]}, "guest's Bader charge, e": 0.29, "guest's Bader volume, Å³": 15.1, "quanta of the guest's vibrations across the path, meV": [18, 27], "relaxation volume, Å³": 34.3, "strain energy of the fixed cell, eV": 0.96, "atoms around the guest (x y z from it, Å)": "Ru -1.25 0.72 -1.75; Ru 1.25 -0.72 1.75; Ru 2.16 0.44 -1.15; Ru 0.70 -2.09 -1.15; Ru -2.16 -0.44 1.15; Ru -0.70 2.09 1.15; Ru 0.68 2.76 -1.09; Ru -2.05 -1.96 -1.09; Ru 2.05 1.96 1.09; Ru -0.68 -2.76 1.09; Ru -0.68 0.39 3.24; Ru 0.68 -0.39 -3.24"}, "the highest saddle for travel in all three dimensions, in r²SCAN": {"on a hop in which": "an atom of Ru moves 1.45 Å and an atom of Ru moves 1.21 Å", "form": "The guest is on a site of Ru, 0.09 Å from its centre. An atom of Ru (3.7 Å from the guest) lies off the sites, or shares one.", "guest's nearest atoms' distances, Å": {"Ru": [2.66, 2.69, 2.7, 2.71, 2.73, 2.74, 2.74, 2.75, 2.77, 2.79, 2.9, 2.9]}, "guest's Bader charge, e": 0.05, "guest's Bader volume, Å³": 17.2, "quanta of the guest's vibrations, meV": [16, 17, 18], "relaxation volume, Å³": 35.0, "strain energy of the fixed cell, eV": 1.0, "atoms around the guest (x y z from it, Å)": "Ru 0.06 -1.59 -2.13; Ru -1.38 0.77 -2.17; Ru -2.70 0.03 0.06; Ru 1.77 2.02 0.41; Ru 1.48 0.80 -2.15; Ru 0.08 -1.56 2.25; Ru -1.31 0.82 2.27; Ru -1.34 -2.40 0.06; Ru -1.40 2.39 0.12; Ru 1.48 -2.36 0.06; Ru 1.44 0.72 2.41; Ru 2.90 -0.08 0.01"}, "path": {"about": "These hops can be repeated without end, with any steps between forms that differ by under 0.35 Å, which are taken to have no barrier and aren't listed. Energies here are r²SCAN's with the quicker settings, which can be 0.1 eV or more off, over form A, which is the lowest. A form with no energy wasn't fully relaxed in DFT, and its shape may be a learned potential's.", "forms": {"A": {"energy, eV": 0.0, "form": "The guest is on a site of Ru, 0.6 Å from its centre. Site with no atom of its own within 0.7 Å: Ru (3.2 Å from the guest). An atom of Ru (2.3 Å from the guest) lies off the sites, or shares one. An atom of Ru (4.2 Å from the guest) lies off the sites, or shares one.", "guest's nearest atoms' distances, Å": {"Ru": [2.33, 2.38, 2.46, 2.51, 2.61, 2.64, 2.72, 2.98, 3.0, 3.02]}}, "B": {"energy, eV": 0.07, "form": "The guest lies 0.72 Å from the nearest site, which is one of Ru. Site with no atom of its own within 0.7 Å: Ru (0.7 Å from the guest). An atom of Ru (2.3 Å from the guest) lies off the sites, or shares one.", "guest's nearest atoms' distances, Å": {"Ru": [2.29, 2.33, 2.48, 2.48, 2.59, 2.59, 2.85, 2.85]}}}, "hops": [{"from": "A", "to": "B", "top, eV": null, "note": "No saddle was shown to join these forms. The path is a learned potential's or a straight one, which DFT checked only by single points."}, {"from": "B", "to": "B", "in which": "the guest moves 1.23 Å, an atom of Ru moves 1.18 Å and an atom of Ru moves 1.18 Å", "top, eV": 0.89}, {"from": "B", "to": "A", "top, eV": null, "note": "No saddle was shown to join these forms. The path is a learned potential's or a straight one, which DFT checked only by single points."}, {"from": "A", "to": "A", "top, eV": null, "note": "No saddle was shown to join these forms. The path is a learned potential's or a straight one, which DFT checked only by single points."}]}, "notes_on_the_results": {"doubts": ["The fixed cell holds 0.94 eV of strain with the lowest interstitial, and in a larger one its energy would probably be lower by half of that or more.", "With the final settings the lowest interstitial has forces of up to 2.12 eV/Å, so its energy may be off by about 0.08 eV.", "The fixed cell holds 0.96 eV of strain with the highest saddle, and in a larger one its energy would probably be lower by half of that or more.", "The fixed cell holds 1.00 eV of strain with the highest saddle of a further direction, and in a larger one its energy would probably be lower by half of that or more.", "With the final settings the highest saddle of a further direction has forces of up to 1.86 eV/Å, so its energy may be off by about 0.07 eV.", "At a limiting saddle it's mostly the host's atoms that move, so its prefactor assumes a quantum of 20 meV for them.", "A hop for a further direction lies only a little under the highest by a single point, and its saddle wasn't converged, so that barrier might be higher.", "With the quicker settings, which chose the path, r²SCAN's barrier was 0.89 eV."]}, "run_times": ["a perfect crystal, relaxed in r²SCAN in VASP, 3 runs (2 atoms): 57 to 216 s each on 32 vCPUs (AMD EPYC, Intel Xeon).", "a perfect crystal, relaxed in PBEsol in VASP, 2 runs (2 atoms): 61 to 92 s each on 32 vCPUs (AMD EPYC).", "a perfect crystal, relaxed in RPBE in VASP, 2 runs (2 atoms): 104 to 131 s each on 32 vCPUs (AMD EPYC).", "a perfect crystal, relaxed in r²SCAN+rVV10 in VASP, 2 runs (2 atoms): 146 to 169 s each on 32 vCPUs (AMD EPYC, Intel Xeon).", "a reference gas, relaxed in r²SCAN in VASP, with its vibrations, 3 runs (2 atoms): 191 to 381 s each on 16 vCPUs (AMD EPYC, Intel Xeon).", "a reference gas, relaxed in PBEsol in VASP, with its vibrations, 3 runs (2 atoms): 65 to 195 s each on 16 vCPUs (AMD EPYC).", "a reference gas, relaxed in RPBE in VASP, with its vibrations, 3 runs (2 atoms): 65 to 102 s each on 16 vCPUs (AMD EPYC).", "a reference gas, relaxed in r²SCAN+rVV10 in VASP, with its vibrations, 3 runs (2 atoms): 435 to 550 s each on 16 vCPUs (AMD EPYC, Intel Xeon).", "single points in r²SCAN and r²SCAN+rVV10 in VASP, with Bader charges by critic2, and r²SCAN's levels on the fine mesh, 8 runs (96 to 97 atoms): 4,371 to 16,045 s each on 32 vCPUs (AMD EPYC, Intel Xeon).", "a PBEsol single point in VASP, on the coarse mesh, 8 runs (96 to 97 atoms): 1,315 to 2,908 s each on 16 vCPUs (AMD EPYC, Intel Xeon).", "a RPBE single point in VASP, on the coarse mesh, 8 runs (96 to 97 atoms): 1,846 to 3,508 s each on 16 vCPUs (AMD EPYC).", "a search for forms and paths with the learned potential PET-OMat-S 1.0, which only proposes structures (97 atoms): 2,030 s on 8 vCPUs (AMD EPYC).", "a search for forms and paths with the learned potential PET-MAD-S 1.6, which only proposes structures (97 atoms): 8,722 s on 8 vCPUs (AMD EPYC).", "the choice of the next runs, with any further paths from the learned potential PET-OMat-S 1.0, 10 runs: 3 to 179 s each on 4 vCPUs (AMD EPYC, Intel Xeon).", "a r²SCAN single point in VASP, to screen a proposed structure, 59 runs (97 atoms): 898 to 3,346 s each on 16 vCPUs (AMD EPYC, Intel Xeon).", "a r²SCAN relaxation in VASP, with the guest's force constants, 3 runs (97 atoms): 4,445 to 7,394 s each on 32 vCPUs (AMD EPYC, Intel Xeon).", "a r²SCAN search for a saddle in VASP, with the guest's force constants and a descent to its ends, 10 runs (97 atoms): 4,419 to 16,114 s each on 32 vCPUs (AMD EPYC, Intel Xeon).", "a r²SCAN search for a saddle in VASP, from an elastic band, with the guest's force constants and a descent to its ends, 2 runs (97 atoms): 30,610 to 32,132 s each on 32 vCPUs (Intel Xeon).", "PBEsol single points in VASP, with and without spin, 2 runs (97 atoms): 2,418 to 3,598 s each on 16 vCPUs (AMD EPYC, Intel Xeon)."]}